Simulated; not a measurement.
{"formula": "TlGdBeF6", "space_group": "P2_1/m", "property": "effective masses", "method": {"name": "r²SCAN without spin–orbit coupling or phonons, as the bare bands' conductivity masses, averaged over each edge's carriers at 300 K", "program": "The DFT code and BoltzTraP2 26.3.1"}, "notes": ["A carrier's mass is the harmonic mean over directions.", "The distance to the next band is the least at one k-point, among the states within 0.1 eV of the edge.", "A density-of-states mass is that of one band with both spins which would hold as many carriers.", "Spin–orbit coupling on its heavy atoms can change the masses markedly.", "The moments are held in their order, which a real crystal may have lost at 300 K. Another order, even of nearly the same energy, can halve or double a heavy mass.", "Values are capped at 50 mₑ. A heavier mass is only rough, and the interpolation's noise can make it far too light.", "Coordinates of k are in the reciprocal axes of the conventional cell.", "The remaining notes are on the crystal's structure and ground state.", "Without spin–orbit coupling, the gap in r²SCAN of a halide of Tl or Pb is typically about 10% too narrow.", "With spin–orbit coupling a gap in r²SCAN is usually too narrow, so it needn't be nearer the real one than the gap without.", "r²SCAN can choose the wrong magnetic order, or give one to a crystal that really has none."], "caution": "Some of these results are doubtful; see the notes after them.", "values": {"electron_mass_mₑ": "over 50", "electron_masses_by_direction_mₑ": {"along b": "over 50", "at 4° from the normal to the ab plane": "over 50", "at 4° from a": "over 50"}, "electron_density_of_states_mass_mₑ": 44, "effective_density_of_conduction_states_at_300_K_per_cm3": 7.3e+21, "conduction_bottom_at": "zone-boundary point k = (0.5, 0, −0.5)", "distance_to_the_next_conduction_band_of_its_spin_eV": 0.0, "distance_to_the_conduction_bottom_of_the_other_spin_eV": 0.52, "hole_mass_mₑ": 3.2, "hole_masses_by_direction_mₑ": {"along a": 2.1, "along b": 2.3, "normal to the ab plane": 37}, "hole_density_of_states_mass_mₑ": 5.8, "effective_density_of_valence_states_at_300_K_per_cm3": 3.5e+20, "valence_top_at": "zone-boundary point k = (0.5, 0.5, −0.5)", "distance_to_the_next_valence_band_of_its_spin_eV": 0.0, "distance_to_the_valence_top_of_the_other_spin_eV": 0.05}, "structure": {"cell": {"a": 6.475, "b": 5.938, "c": 7.253, "beta": 113.57}, "sites": [["Tl", "2e", 0.0778, 0.25, 0.2063], ["Gd", "2e", 0.389, 0.25, 0.8159], ["Be", "2e", 0.7682, 0.25, 0.5347], ["F", "2e", 0.5706, 0.25, 0.6004], ["F", "2e", 0.9932, 0.25, 0.7262], ["F", "4f", 0.2399, 0.5399, 0.5951], ["F", "4f", 0.3175, 0.5024, 0.0281]], "relaxed_in": "r²SCAN", "starting_structure": "a guess, made by putting other elements into another crystal's structure, and relaxing or resizing it with learned potentials"}, "ground_state": {"method": "r²SCAN", "program": "dft", "energy_above_hull_meV_per_atom": 0, "magnetic_order": "ferromagnetic", "kind_of_order_is_decided_in_this_method": false}, "notes_on_the_results": {"notes": ["Electrons, whose edge lies at the zone-boundary point k = (0.5, 0, −0.5): 99 mₑ along b, 1300 at 4° from the normal to the ab plane and 2800 at 4° from a, with a harmonic mean of 270. Their density-of-states mass, that of one band with both spins which would hold as many carriers as all their valleys do, is 44.1 mₑ. At the edge's own wavevector, the next band of its spin lies 0.01 eV higher. Among the states within 0.1 eV of the edge, that vertical distance falls to zero. The other spin's edge lies about 0.52 eV higher.", "Two bands of one spin meet at the valence top, to within 5 meV.", "HSE06 puts the conduction bottom at zone-boundary point k = (0, 0.5, 0.5), so the electrons' masses may differ from these.", "The conduction bottom is probably gadolinium's empty 4f level, as it chiefly was in 161 of the 162 similar crystals with such heavy electrons whose edges we analysed. The electrons' masses then depend strongly on where that level falls, and in one repeat a second code's was nearly three times as heavy.", "The interpolation failed our checks on a uniform k-mesh of 252 points, so these masses are from one of 560, with any finer points near the band edges.", "The remaining notes are on the crystal's structure and ground state.", "The magnetic order is undecided, since the lowest states are too close to rank with confidence."], "on_the_method": {"known_error": "We have no test on magnets or on bands as narrow as its electrons' and holes', whose masses depend strongly on the functional, and whose real carriers often hop as small polarons."}}, "run_times": {"this_property": ["r²SCAN single point with band energies, 14 runs (18 atoms, 150 k-points, spin-polarised): from 9 s (bands at 2 k-points) to 2.6 min (bands at 389 k-points) on 16 vCPUs, summing to 12 min.", "BoltzTraP2, band interpolation and Boltzmann transport, 2 runs (18 atoms, 18 bands): 13 s (501 irreducible k-points) and 48 s (1,647 irreducible k-points) on 4 vCPUs (AMD EPYC).", "Together these used 3.4 vCPU-hours."]}}